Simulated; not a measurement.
{"material": "P6₃/mmc AuSn(10-11) on F-43m InSb(100)", "family": "metals on semiconductors and insulators", "design": {"substrate": "InSb", "film": "AuSn", "fit": 1}, "method": "One abrupt interface between two stoichiometric slabs in vacuum, at 0 K, with the film strained to the substrate. Indices are on the axes of each space group's standard setting. Each crystal was relaxed beforehand in r²SCAN+rVV10 in VASP. The learned potential PET-MAD ranked its faces and endings, and with D3 chose the arrangement, and but for magnetic metals and some other magnets set the film's thinning and inner displacements and each slab's far face, which DFT holds as they are. r²SCAN+rVV10 in our DFT code (PAW, 480 eV, dipole correction) relaxed up to 6 Å on each side of the interface, and the same atoms of each slab alone, for up to three pairs of endings. The values are those of the pair with the highest work of separation less the cost of its two cuts, which is the potential's less what the bare slabs gain in DFT. That pair's bare film is then compared, by its shape, with a table, made once beforehand, of the substrates that this library's calculations relaxed for the same cut of its face. Here the most like of them lies clearly above the lowest in a cell that tiles this one, of those with no more paired anions. So the film is also started from that lowest slab, strained to fit, and relaxed and run in the same way as the search's. It ends 0.12 J/m² lower, so the work of separation, the film's bare levels and the dipole are that film's. Band edges are those of the unstrained bulk crystals in HSE06, plus any spin–orbit shift, lined up by the atoms' potentials in each slab's middle, and followed to the interface along any field there. The spin–orbit shifts of InSb are HSE06's own, on that build. They're how far the whole zone's edges move, against the mean potential, when the coupling is turned on.", "check_against_measurements": {"summary": "The barriers were compared with published measurements on 249 pairs, whatever face was measured and with a pair's two barriers related by its measured gap, and were 0.45 eV off for electrons and 0.53 for holes (root mean square), with the largest misses on wide gaps. Their differences between two substrates under one metal beat predicting none, though for electrons only narrowly without the gaps of over 5 eV, but those between two metals on one substrate didn't: they were 0.44 eV off against 0.38, though 70% of those measured at 0.2 eV or more had the right sign. The works were compared with those of 62 pairs, mostly from liquid drops on ceramics or glass and then raised by 28% (the median by which the solid metals' calculated surface energies exceed their liquids' measured surface tensions), and were 0.76 J/m² too high on average, most of all on nitrides, SiC and diamond, and their differences were worse than predicting none (1.04 against 0.54 J/m²). The dipole is unchecked. Where two metals' barriers were calculated to differ by 0.65 eV or more, the measured difference was typically a third of that, so a ranking of metals is the calculation's, and may not hold in real contacts. The 25 electron barriers that were calculated at 0.6 eV or less, with 1.5 eV or more for holes, were 0.5 eV too low on average. About a fifth of the library was added after this comparison: most of its magnets, ordered alloys and semimetals, every crystal of over 24 atoms, and those with Pr, Nd or a noble gas. Eleven electron barriers with those metals, seven of them Cr's, were then 0.77 eV off, or 0.43 without Cr on BN, which was 2.2 eV too low. Three more were stopped unfinished.", "properties": {"electron barrier": {"bar": "missed, with an error in a change of substrate of 0.63 eV, against a bar of 0.40 and 1.31 for predicting no change", "least_change_taken_as_resolved": "0.65 eV"}, "hole barrier": {"bar": "missed, with an error in a change of substrate of 0.80 eV, against a bar of 0.40 and 1.71 for predicting no change", "least_change_taken_as_resolved": "0.8 eV"}}, "failed": {"a barrier's change between two metals on one substrate": "an error of 0.44 eV, against a bar of 0.40 and 0.38 for predicting no change", "work of separation": "an error in a change of 1.04 J/m², against a bar of 0.45 and 0.54 for predicting no change"}}, "known_limit": "Against measurements of liquid metals on crystals with a gap, this method's works of separation did worse than predicting no change. They are those of ideal, clean faces, and can be many times the measured ones, above all on diamond, SiC and nitrides. Our DFT code often warns that a k-mesh, which is shifted off Γ, lacks the crystal's symmetry. For 107 bulk crystals with that warning, the HSE06 gaps were within 0.1 eV of VASP's. Its effect on the slabs is untested.", "warnings": ["Nothing tests how far the two crystals would react in time, or whether this interface could be grown. Other faces, endings or oxygen contents can give very different values."], "caution": "Some of these results are doubtful; see the notes after them.", "substrate": {"formula": "InSb", "space_group": "F-43m", "lattice_lengths_A": [6.528, 6.528, 6.528], "face": "(100)", "cells_in_the_ending": 2, "outer_planes_before_relaxing": "In, Sb₂ at 1.6 Å", "on_the_relaxed_bare_face": "each element's outermost atom lies at a depth of 0.0 Å for In and 0.1 Å for Sb", "hse06_gap_eV": 0.06, "r2scan_rvv10_gap_without_spin_orbit_coupling_eV": 0.09, "spin_orbit_coupling_included": true, "bare_ionisation_energy_eV": 4.35, "bare_electron_affinity_eV": 4.29}, "film": {"formula": "AuSn", "space_group": "P6_3/mmc", "lattice_lengths_A": [4.334, 4.334, 5.586], "face": "(10-11)", "cells_in_the_ending": 1, "outer_planes_before_relaxing": "Au, AuSn at 1.4 Å, Sn at 1.8 Å", "on_the_relaxed_bare_face": "each element's outermost atom lies at a depth of 0.0 Å for Sn and 0.7 Å for Au", "note": "The lattice lengths are the unstrained crystal's, and the bare levels the strained film's.", "bare_work_function_eV": 4.34}, "fit": "3 cells of AuSn(10-11) on 4 of InSb(100), with [01-1-1] along [01-1], in 85.2 Å² and 104 atoms; the film is strained by +0.4% and −3.0% in the plane and +2.0% along its normal", "values": {"electron_barrier_eV": -0.09, "hole_barrier_eV": 0.15, "work_of_separation_J_per_m2": 1.04, "shortest_distance_across_A": 2.69, "interface_dipole_eV": 0.14}, "standard_errors": {"electron_barrier_eV": 0.2, "hole_barrier_eV": 0.2, "interface_dipole_eV": 0.2}, "definitions": {"electron_barrier_eV": "The substrate's conduction edge less the Fermi level.", "hole_barrier_eV": "The Fermi level less the substrate's valence edge.", "work_of_separation_J_per_m2": "The energy to part the interface into two relaxed slabs, with the film still strained.", "shortest_distance_across_A": "The shortest distance between an atom of the substrate and one of the film.", "interface_dipole_eV": "How far joining raises the film's levels against the substrate's, from where a common vacuum level puts them.", "standard_errors": "Rough allowances for tied endings, a field in a slab, charge in r²SCAN's bands or a semimetal's gap on the k-mesh. They aren't statistical, and leave out the method's own error."}, "search": ["the learned potential PET-MAD, with D3's dispersion, relaxed 32 placings of 4 pairs of endings, and has a work of separation of 1.19 J/m² for this one, against its own bare slabs", "InSb(100) is made neutral by a partly filled outer plane, and ends, before relaxing and in 2 cells of its face, in In, Sb₂ at 1.6 Å", "AuSn ends, before relaxing and in one cell of its face, in Au, AuSn at 1.4 Å, Sn at 1.8 Å"], "other_endings": null, "bonding": "shortest distance across 2.69 Å (Au–Sb, the film's atom first); contacts within 1.17 times their covalent radii and 0.7 Å of both atoms' shortest: Au–Sb 7.0 per nm² at 2.69–3.10 Å, Au–In 4.7 per nm² at 2.82–3.00 Å, Sn–In 2.3 per nm² at 3.02–3.03 Å", "structure": {"cell_A": [[0.0, 9.231, 0.0], [-9.231, 0.0, 0.0], [0.0, 0.0, 46.08]], "symbols": "In Sb Sb In In Sb Sb In In Sb Sb In In Sb Sb In In Sb Sb In In Sb Sb In In Sb Sb In In Sb Sb In In Sb Sb In In Sb Sb In In Sb Sb In In Sb Sb In In Sb Sb In In Sb Sb In Sn Au Sn Au Sn Au Sn Au Sn Au Sn Au Sn Au Sn Au Sn Au Sn Au Sn Au Sn Au Sn Au Sn Au Sn Au Sn Au Sn Au Sn Au Sn Au Sn Au Sn Au Sn Au Sn Au Sn Au", "substrate_atoms": 56, "positions_from_the_learned_potential_A": [[-2.29, 6.9, 6.65], [-0.36, 2.31, 6.62], [-8.83, 6.92, 6.63], [-9.23, 9.23, 8.32], [-9.23, 4.61, 8.32], [-6.92, 4.6, 9.98], [-2.3, 4.63, 9.98], [-2.31, 6.92, 11.59], [-2.31, 2.31, 11.59], [-9.23, 2.31, 13.22], [-9.23, 6.92, 13.22], [-0.0, 0.0, 14.86], [0.0, 4.62, 14.86], [-6.92, 4.62, 16.49], [-2.31, 4.62, 16.49], [-6.92, 2.31, 18.12], [-2.31, 2.31, 18.12], [-0.0, 2.31, 19.75], [0.0, 6.92, 19.75], [-0.0, 0.0, 21.38], [0.0, 4.62, 21.38], [-6.94, 4.58, 22.98], [-2.29, 4.6, 23.04], [-7.0, 2.28, 24.62], [-7.04, 6.91, 24.51], [-0.0, 1.83, 26.45], [-9.21, 6.88, 26.33], [-8.2, 4.37, 27.28], [-6.9, 2.29, 6.65], [-4.98, 6.92, 6.62], [-4.21, 2.31, 6.63], [-4.61, 4.61, 8.32], [-4.61, 9.23, 8.32], [-2.3, 9.22, 9.98], [-6.92, 0.01, 9.98], [-6.92, 2.31, 11.59], [-6.92, 6.92, 11.59], [-4.62, 6.92, 13.22], [-4.62, 2.31, 13.22], [-4.62, 4.62, 14.86], [-4.62, 0.0, 14.86], [-2.31, 0.0, 16.49], [-6.92, 0.0, 16.49], [-2.31, 6.92, 18.12], [-6.92, 6.92, 18.12], [-4.62, 6.92, 19.75], [-4.62, 2.31, 19.75], [-4.62, 4.62, 21.38], [-4.62, 0.0, 21.38], [-2.32, 0.0, 23.06], [-6.92, 0.0, 22.97], [-2.31, 6.91, 24.67], [-2.32, 2.31, 24.73], [-4.75, 6.99, 26.2], [-4.69, 2.88, 26.32], [-5.35, 0.3, 27.3], [-8.09, 6.0, 39.46], [-7.87, 3.11, 39.11], [-1.31, 3.53, 39.07], [-6.1, 4.91, 37.7], [-7.81, 3.2, 36.27], [-1.37, 3.48, 36.1], [-1.12, 0.66, 35.91], [-8.98, 5.11, 34.49], [-1.51, 3.34, 33.21], [-7.39, 6.72, 32.91], [-7.09, 3.95, 32.69], [-8.9, 2.27, 31.35], [-7.42, 6.76, 29.82], [-7.17, 3.92, 29.84], [-0.91, 4.11, 29.65], [-5.47, 5.16, 28.01], [-1.93, 9.08, 39.46], [-1.72, 6.19, 39.11], [-4.38, 6.61, 39.07], [-9.18, 7.99, 37.7], [-1.65, 6.28, 36.27], [-4.45, 6.56, 36.1], [-4.19, 3.74, 35.91], [-2.83, 8.19, 34.49], [-4.58, 6.43, 33.18], [-1.21, 0.55, 32.89], [-0.92, 7.02, 32.64], [-2.66, 5.29, 31.43], [-1.26, 0.46, 29.9], [-0.97, 6.98, 29.66], [-3.84, 7.05, 29.52], [-8.23, 8.85, 27.91], [-5.01, 2.92, 39.46], [-4.8, 0.04, 39.11], [-7.46, 0.45, 39.07], [-3.03, 1.84, 37.7], [-4.73, 0.13, 36.27], [-7.53, 0.4, 36.1], [-7.27, 6.82, 35.91], [-5.91, 2.03, 34.49], [-7.65, 0.3, 33.16], [-4.3, 3.62, 32.95], [-3.98, 0.83, 32.68], [-5.72, 8.3, 31.39], [-4.35, 3.47, 30.04], [-4.03, 0.66, 29.79], [-6.91, 1.06, 29.8], [-2.45, 2.42, 28.14]], "relaxed_positions_A": [[-2.29, 6.9, 6.65], [-0.36, 2.31, 6.62], [-8.83, 6.92, 6.63], [-9.23, 9.23, 8.32], [-9.23, 4.61, 8.32], [-6.92, 4.6, 9.98], [-2.3, 4.63, 9.98], [-2.31, 6.92, 11.59], [-2.31, 2.31, 11.59], [-9.23, 2.31, 13.22], [-9.23, 6.92, 13.22], [0.0, 0.0, 14.86], [0.0, 4.62, 14.86], [-6.92, 4.62, 16.49], [-2.31, 4.62, 16.49], [-6.92, 2.31, 18.12], [-2.31, 2.31, 18.12], [0.0, 2.31, 19.75], [0.0, 6.92, 19.75], [0.0, 0.0, 21.38], [0.0, 4.62, 21.38], [-6.94, 4.58, 22.98], [-2.29, 4.61, 23.06], [-6.98, 2.27, 24.62], [-7.04, 6.91, 24.51], [0.03, 1.8, 26.4], [-9.18, 6.86, 26.33], [-8.22, 4.34, 27.33], [-6.9, 2.29, 6.65], [-4.98, 6.92, 6.62], [-4.21, 2.31, 6.63], [-4.61, 4.61, 8.32], [-4.61, 9.23, 8.32], [-2.3, 9.22, 9.98], [-6.92, 0.01, 9.98], [-6.92, 2.31, 11.59], [-6.92, 6.92, 11.59], [-4.62, 6.92, 13.22], [-4.62, 2.31, 13.22], [-4.62, 4.62, 14.86], [-4.62, 0.0, 14.86], [-2.31, 0.0, 16.49], [-6.92, 0.0, 16.49], [-2.31, 6.92, 18.12], [-6.92, 6.92, 18.12], [-4.62, 6.92, 19.75], [-4.62, 2.31, 19.75], [-4.62, 4.62, 21.38], [-4.62, 0.0, 21.38], [-2.33, -0.01, 23.07], [-6.91, -0.0, 22.96], [-2.3, 6.9, 24.73], [-2.31, 2.3, 24.74], [-4.76, 7.0, 26.2], [-4.68, 2.91, 26.32], [-5.34, 0.3, 27.37], [-8.06, 6.0, 39.53], [-7.85, 3.12, 39.19], [-1.28, 3.53, 39.14], [-6.08, 4.92, 37.77], [-7.78, 3.21, 36.34], [-1.35, 3.49, 36.18], [-1.09, 0.67, 35.98], [-8.96, 5.11, 34.57], [-1.51, 3.34, 33.26], [-7.37, 6.75, 33.01], [-7.09, 3.95, 32.74], [-8.94, 2.3, 31.37], [-7.4, 6.8, 29.81], [-7.16, 3.96, 29.92], [-0.95, 4.1, 29.63], [-5.5, 5.16, 28.02], [-1.91, 9.08, 39.53], [-1.7, 6.2, 39.19], [-4.36, 6.61, 39.14], [-9.16, 7.99, 37.77], [-1.63, 6.29, 36.34], [-4.43, 6.56, 36.18], [-4.17, 3.75, 35.98], [-2.81, 8.19, 34.57], [-4.54, 6.45, 33.21], [-1.2, 0.52, 32.88], [-0.93, 6.98, 32.77], [-2.66, 5.27, 31.44], [-1.23, 0.48, 29.83], [-0.94, 6.98, 29.89], [-3.83, 7.08, 29.58], [-8.22, 8.86, 27.92], [-4.98, 2.93, 39.53], [-4.77, 0.04, 39.19], [-7.44, 0.46, 39.14], [-3.0, 1.84, 37.77], [-4.71, 0.13, 36.34], [-7.5, 0.41, 36.18], [-7.24, 6.82, 35.98], [-5.88, 2.04, 34.57], [-7.64, 0.34, 33.19], [-4.3, 3.63, 32.99], [-4.0, 0.81, 32.75], [-5.72, 8.28, 31.43], [-4.35, 3.49, 30.06], [-4.03, 0.68, 29.87], [-6.92, 1.06, 29.83], [-2.48, 2.37, 28.14]], "largest_force_eV_per_A": 0.037}, "notes_on_the_results": {"warnings": ["InSb's bare levels, and so the dipole, are those of its partly filled plane, and may be far from a real surface's. So may the line-up, where the crystals hardly bond.", "Spin–orbit coupling may close or invert InSb's gap, so its edges may be out by a few tenths of an eV.", "The Fermi level has reached r²SCAN's own conduction band, whose carriers hold it back, so the barriers are less sure. The edges are read just behind the relaxed atoms.", "A negative barrier's size isn't reliable, since the edges were corrected after the charge had settled, and the k-mesh misses the band's extremum. It means that there is little or no barrier, and that the other is about the gap.", "Alone, the slab of InSb has rearranged, moving an atom of In by 1.4 Å. Its bare levels are that slab's, and the work is measured against it.", "Alone, the slab of AuSn has rearranged, moving an atom of Sn by 2.8 Å. Its bare levels are that slab's, and the work is measured against it.", "The joined cell is the search's own, and wasn't started again from the lower bare film, so it may not be the lowest. A lower one would have a higher work, and could have another line-up and dipole.", "The comparison with measurements had each search's own bare slabs and joined cell, so it doesn't test a work that is found this way.", "The comparison with measurements had no search of the whole zone, and took every spin–orbit shift from r²SCAN, so it doesn't test how the edges of InSb are found here."], "why_null": "Values of other_endings that aren't known to be sound are left out."}, "run_times": ["structure search with the learned potential PET-MAD and D3 (104 atoms): 280 s on 16 vCPUs (AMD EPYC).", "r²SCAN+rVV10 potentials and edges of a bulk crystal in our DFT code (2 atoms): 5 s on 16 vCPUs (AMD EPYC).", "HSE06 band edges of a bulk crystal in our DFT code (2 atoms): 6 s on 16 vCPUs (AMD EPYC).", "r²SCAN+rVV10 relaxation of a slab in our DFT code, 7 runs (48 to 104 atoms): 72 to 323 s each on 16 vCPUs (AMD EPYC, Intel Xeon).", "r²SCAN+rVV10 single point of a slab in our DFT code, 7 runs (48 to 104 atoms): 69 to 649 s each on 16 vCPUs (AMD EPYC, Intel Xeon).", "r²SCAN+rVV10 relaxation of the film that starts from the table's slab in our DFT code (48 atoms): 267 s on 16 vCPUs (Intel Xeon).", "r²SCAN+rVV10 single point of the film that starts from the table's slab in our DFT code (48 atoms): 86 s on 16 vCPUs (Intel Xeon).", "HSE06 band edges of InSb, at listed points and over the zone, in our DFT code (2 atoms): 8 s on 16 vCPUs (AMD EPYC).", "HSE06 band edges of InSb over the zone, without and with spin–orbit coupling, each started from r²SCAN, in our DFT code (2 atoms): 74 s on 16 vCPUs (Intel Xeon)."]}